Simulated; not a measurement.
{"series": "Ordered monolayers: R = octyl; bare Mo(110); 4.77 molecules per nm²", "what_changes": "the head", "about": "These values are gathered from the members' own records, and the series may have further members that aren't given here. A pair of members is compared in the methods that have both. The methods disagree on it if two put it in opposite orders, each by more than any stated margin, and it's otherwise too close to tell if one is within that margin. Signs are counted likewise. A percentage is null where the mean size is within the margin. Agreement between methods doesn't show that they're right.", "quantities": [{"quantity": "the energy of the equation, per molecule, in eV", "methods_and_checks": ["Plane-wave PAW DFT in VASP 6.6.1, at 0 K with no vibrations. rev-vdW-DF2 relaxed the structures, and r²SCAN+rVV10, optB88-vdW and BEEF-vdW are single points on those. These calculations missed our marks against measured monolayers, as their changes of work function are off by 69 to 87%, mostly too negative, and their energies are unchecked. A second, harder search of 55 random layers found a packing over 0.1 eV lower for 3 of them, by up to 0.3 eV (16%). It moved their changes of work function, which depend strongly on the packing, by about 0.14 eV (12%) on average, and by up to 1.6 eV."], "members": [{"member": "R–COOH → RCOO* + ½ H₂", "note": "A carboxylate has bent over, and binds through its carbon too, with two single C–O bonds. Its dipole is unlike the upright form's.", "rev-vdW-DF2": -2.9, "r²SCAN+rVV10": -3.06, "optB88-vdW": -3.2, "BEEF-vdW": -2.15}, {"member": "R–C≡CH → RCC* + ½ H₂", "rev-vdW-DF2": -3.96, "r²SCAN+rVV10": -4.24, "optB88-vdW": -4.05, "BEEF-vdW": -3.35}, {"member": "R–NH₂ → RNH₂*", "rev-vdW-DF2": -1.61, "r²SCAN+rVV10": -1.66, "optB88-vdW": -1.87, "BEEF-vdW": -1.22}, {"member": "R–OH → RO* + ½ H₂", "rev-vdW-DF2": -2.23, "r²SCAN+rVV10": -2.34, "optB88-vdW": -2.54, "BEEF-vdW": -1.82}, {"member": "R–PO(OH)₂ → RPO₃* + H₂", "rev-vdW-DF2": -3.77, "r²SCAN+rVV10": -3.96, "optB88-vdW": -4.17, "BEEF-vdW": -3.19}, {"member": "R–PO(OH)₂ → RPO₃H* + ½ H₂", "rev-vdW-DF2": -3.43, "r²SCAN+rVV10": -3.69, "optB88-vdW": -3.8, "BEEF-vdW": -2.76}, {"member": "R–SH → RS* + ½ H₂", "rev-vdW-DF2": -3.06, "r²SCAN+rVV10": -3.25, "optB88-vdW": -3.25, "BEEF-vdW": -2.62}, {"member": "R–SO₃H → RSO₃* + ½ H₂", "rev-vdW-DF2": -3.12, "r²SCAN+rVV10": -3.39, "optB88-vdW": -3.5, "BEEF-vdW": -2.57}], "agreement": {"margin": 0.1, "all methods": {"on_each_member's_sign": {"agree": 8, "disagree": 0}, "on_each_pair's_order": {"agree": 25, "disagree": 1, "too_close_to_tell": 2}}, "r²SCAN+rVV10 against rev-vdW-DF2": {"on_each_member's_sign": {"agree": 8, "disagree": 0}, "on_each_pair's_order": {"agree": 27, "disagree": 0, "too_close_to_tell": 1}, "mean_difference": -0.189, "mean_absolute_difference_as_percent_of_the_mean_size": 6.3, "mean_absolute_difference_in_changes_between_members_as_percent_of_their_mean_size": 10.5}, "optB88-vdW against rev-vdW-DF2": {"on_each_member's_sign": {"agree": 8, "disagree": 0}, "on_each_pair's_order": {"agree": 25, "disagree": 1, "too_close_to_tell": 2}, "mean_difference": -0.287, "mean_absolute_difference_as_percent_of_the_mean_size": 9.6, "mean_absolute_difference_in_changes_between_members_as_percent_of_their_mean_size": 13.4}, "BEEF-vdW against rev-vdW-DF2": {"on_each_member's_sign": {"agree": 8, "disagree": 0}, "on_each_pair's_order": {"agree": 27, "disagree": 0, "too_close_to_tell": 1}, "mean_difference": 0.55, "mean_absolute_difference_as_percent_of_the_mean_size": 18.3, "mean_absolute_difference_in_changes_between_members_as_percent_of_their_mean_size": 16.9}}}, {"quantity": "the change of work function, in eV", "methods_and_checks": ["Plane-wave PAW DFT in VASP 6.6.1, at 0 K with no vibrations. rev-vdW-DF2 relaxed the structures, and r²SCAN+rVV10, optB88-vdW and BEEF-vdW are single points on those. These calculations missed our marks against measured monolayers, as their changes of work function are off by 69 to 87%, mostly too negative, and their energies are unchecked. A second, harder search of 55 random layers found a packing over 0.1 eV lower for 3 of them, by up to 0.3 eV (16%). It moved their changes of work function, which depend strongly on the packing, by about 0.14 eV (12%) on average, and by up to 1.6 eV."], "members": [{"member": "R–COOH → RCOO* + ½ H₂", "note": "A carboxylate has bent over, and binds through its carbon too, with two single C–O bonds. Its dipole is unlike the upright form's.", "rev-vdW-DF2": -0.91, "r²SCAN+rVV10": -0.94, "optB88-vdW": -0.84, "BEEF-vdW": -0.73}, {"member": "R–C≡CH → RCC* + ½ H₂", "rev-vdW-DF2": -0.91, "r²SCAN+rVV10": -0.94, "optB88-vdW": -0.87, "BEEF-vdW": -0.75}, {"member": "R–NH₂ → RNH₂*", "rev-vdW-DF2": -2.71, "r²SCAN+rVV10": -2.86, "optB88-vdW": -2.71, "BEEF-vdW": -2.65}, {"member": "R–OH → RO* + ½ H₂", "rev-vdW-DF2": -2.1, "r²SCAN+rVV10": -2.19, "optB88-vdW": -2.08, "BEEF-vdW": -2.0}, {"member": "R–PO(OH)₂ → RPO₃* + H₂", "rev-vdW-DF2": -1.32, "r²SCAN+rVV10": -1.28, "optB88-vdW": -1.25, "BEEF-vdW": -1.1}, {"member": "R–PO(OH)₂ → RPO₃H* + ½ H₂", "rev-vdW-DF2": -2.76, "r²SCAN+rVV10": -2.83, "optB88-vdW": -2.73, "BEEF-vdW": -2.58}, {"member": "R–SH → RS* + ½ H₂", "rev-vdW-DF2": -2.07, "r²SCAN+rVV10": -2.14, "optB88-vdW": -2.02, "BEEF-vdW": -1.9}, {"member": "R–SO₃H → RSO₃* + ½ H₂", "rev-vdW-DF2": -3.09, "r²SCAN+rVV10": -3.19, "optB88-vdW": -3.06, "BEEF-vdW": -2.91}], "agreement": {"margin": 0.3, "all methods": {"on_each_member's_sign": {"agree": 8, "disagree": 0}, "on_each_pair's_order": {"agree": 24, "disagree": 0, "too_close_to_tell": 4}}, "r²SCAN+rVV10 against rev-vdW-DF2": {"on_each_member's_sign": {"agree": 8, "disagree": 0}, "on_each_pair's_order": {"agree": 25, "disagree": 0, "too_close_to_tell": 3}, "mean_difference": -0.0625, "mean_absolute_difference_as_percent_of_the_mean_size": 3.7, "mean_absolute_difference_in_changes_between_members_as_percent_of_their_mean_size": 6.5}, "optB88-vdW against rev-vdW-DF2": {"on_each_member's_sign": {"agree": 8, "disagree": 0}, "on_each_pair's_order": {"agree": 25, "disagree": 0, "too_close_to_tell": 3}, "mean_difference": 0.0387, "mean_absolute_difference_as_percent_of_the_mean_size": 2.0, "mean_absolute_difference_in_changes_between_members_as_percent_of_their_mean_size": 2.8}, "BEEF-vdW against rev-vdW-DF2": {"on_each_member's_sign": {"agree": 8, "disagree": 0}, "on_each_pair's_order": {"agree": 24, "disagree": 0, "too_close_to_tell": 4}, "mean_difference": 0.156, "mean_absolute_difference_as_percent_of_the_mean_size": 7.9, "mean_absolute_difference_in_changes_between_members_as_percent_of_their_mean_size": 5.5}}}]}